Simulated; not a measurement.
{"formula": "Ta11Nb5", "space_group": "Pm", "property": "Bader charges", "method": {"name": "r²SCAN, with Bader's analysis of the density", "program": "our DFT code", "known_error": "In our tests on over 100 crystals, our DFT code's and VASP's mean charges of an element differed by 0.01 e in the median, and by about 0.3 e at most, in perchlorates, where our DFT code's match a calculation with all the electrons."}, "notes": ["Sites are numbered by element in the order of the structure's list, and are given only where an element's atoms differ by 0.05 e or more.", "A Bader charge is not an oxidation state: in a salt it's usually smaller, and in an alloy it also counts how the atoms share the space.", "Our own script averages the atoms' charges, and gives any maximum of the density on a bond between two like atoms of a non-metal or metalloid to those atoms.", "Electrons between the atoms, as in an electride, count as an atom's unless the density has a maximum there.", "The values leave out spin–orbit coupling."], "values": {"mean_charges_e": {"Ta": -0.06, "Nb": 0.13}, "charges_of_unlike_sites_e": {"Ta1": -0.05, "Ta2": -0.05, "Ta3": -0.11, "Ta4": -0.05, "Ta5": -0.1, "Ta6": -0.07, "Ta7": -0.07, "Ta8": -0.01, "Nb1": 0.18, "Nb2": 0.13, "Nb3": 0.13, "Nb4": 0.1}, "mean_basin_volumes_Å3": {"Ta": 18.4, "Nb": 17.1}}, "structure": {"cell": {"a": 6.616, "b": 6.586, "c": 6.617, "beta": 90.02}, "sites": [["Ta", "1a", 0, 0, 0], ["Ta", "1a", 0.0001, 0, 0.4987], ["Ta", "1a", 0.4987, 0, 0.4986], ["Ta", "1b", 0.0001, 0.5, 0], ["Ta", "1b", 0.4986, 0.5, 0.0001], ["Ta", "2c", 0.2496, 0.2503, 0.749], ["Ta", "2c", 0.7491, 0.2503, 0.2496], ["Ta", "2c", 0.7491, 0.2502, 0.749], ["Nb", "1a", 0.4987, 0, 1.0001], ["Nb", "1b", 0.4986, 0.5, 0.4985], ["Nb", "1b", 1.0002, 0.5, 0.4986], ["Nb", "2c", 0.2498, 0.2504, 0.2497]], "relaxed_in": "r²SCAN", "starting_structure": "a guess, made by putting other elements into another crystal's structure, and relaxing or resizing it with learned potentials"}, "ground_state": {"method": "r²SCAN", "program": "our DFT code", "energy_above_hull_meV_per_atom": 8, "magnetic_order": "none"}, "run_times": {"this_property": ["Our DFT code, r²SCAN single point with Bader charges (16 atoms, 320 k-points): 58 s on 16 vCPUs (AMD EPYC)."]}}